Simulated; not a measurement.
{"material": "Pnnm CuSe₂(001) on 4H SiC(10-10)", "family": "metals on semiconductors and insulators", "design": {"substrate": "SiC 4H", "film": "CuSe2", "fit": 1}, "method": "One abrupt interface between two stoichiometric slabs in vacuum, at 0 K, with the film strained to the substrate. Indices are on the axes of each space group's standard setting. Each crystal was relaxed beforehand in r²SCAN+rVV10 in VASP. The learned potential PET-MAD ranked its faces and endings, and with D3 chose the arrangement, and but for magnetic metals and some other magnets set the film's thinning and inner displacements and each slab's far face, which DFT holds as they are. r²SCAN+rVV10 in our DFT code (PAW, 480 eV, dipole correction) relaxed up to 6 Å on each side of the interface, and the same atoms of each slab alone, for up to three pairs of endings. The values are those of the pair with the highest work of separation less the cost of its two cuts, which is the potential's less what the bare slabs gain in DFT. Band edges are those of the unstrained bulk crystals in HSE06, plus any spin–orbit shift from r²SCAN in VASP, lined up by the atoms' potentials in each slab's middle, and followed to the interface along any field there.", "check_against_measurements": {"summary": "The barriers were compared with published measurements on 249 pairs, whatever face was measured and with a pair's two barriers related by its measured gap, and were 0.45 eV off for electrons and 0.53 for holes (root mean square), with the largest misses on wide gaps. Their differences between two substrates under one metal beat predicting none, though for electrons only narrowly without the gaps of over 5 eV, but those between two metals on one substrate didn't: they were 0.44 eV off against 0.38, though 70% of those measured at 0.2 eV or more had the right sign. The works were compared with those of 62 pairs, mostly from liquid drops on ceramics or glass and then raised by 28% (the median by which the solid metals' calculated surface energies exceed their liquids' measured surface tensions), and were 0.76 J/m² too high on average, most of all on nitrides, SiC and diamond, and their differences were worse than predicting none (1.04 against 0.54 J/m²). The dipole is unchecked. Where two metals' barriers were calculated to differ by 0.65 eV or more, the measured difference was typically a third of that, so a ranking of metals is the calculation's, and may not hold in real contacts. The 25 electron barriers that were calculated at 0.6 eV or less, with 1.5 eV or more for holes, were 0.5 eV too low on average. About a fifth of the library was added after this comparison: most of its magnets, ordered alloys and semimetals, every crystal of over 24 atoms, and those with Pr, Nd or a noble gas. Eleven electron barriers with those metals, seven of them Cr's, were then 0.77 eV off, or 0.43 without Cr on BN, which was 2.2 eV too low. Three more were stopped unfinished.", "properties": {"electron barrier": {"bar": "missed, with an error in a change of substrate of 0.63 eV, against a bar of 0.40 and 1.31 for predicting no change", "least_change_taken_as_resolved": "0.65 eV"}, "hole barrier": {"bar": "missed, with an error in a change of substrate of 0.80 eV, against a bar of 0.40 and 1.71 for predicting no change", "least_change_taken_as_resolved": "0.8 eV"}}, "failed": {"a barrier's change between two metals on one substrate": "an error of 0.44 eV, against a bar of 0.40 and 0.38 for predicting no change", "work of separation": "an error in a change of 1.04 J/m², against a bar of 0.45 and 0.54 for predicting no change"}}, "known_limit": "Against measurements of liquid metals on crystals with a gap, this method's works of separation did worse than predicting no change. They are those of ideal, clean faces, and can be many times the measured ones, above all on diamond, SiC and nitrides.", "warnings": ["Nothing tests how far the two crystals would react in time, or whether this interface could be grown. Other faces, endings or oxygen contents can give very different values."], "caution": "Some of these results are doubtful; see the notes after them.", "substrate": {"formula": "SiC", "space_group": "P6_3mc (4H)", "lattice_lengths_A": [3.074, 3.074, 10.063], "face": "(10-10)", "cells_in_the_ending": 1, "outer_planes_before_relaxing": "SiC, Si₂C₂ at 0.9 Å, SiC at 1.8 Å, SiC at 2.7 Å", "on_the_relaxed_bare_face": "each element's outermost atom lies at a depth of 0.0 Å for C and 0.1 Å for Si", "hse06_gap_eV": 3.14, "r2scan_rvv10_gap_without_spin_orbit_coupling_eV": 2.57, "spin_orbit_coupling_included": false, "bare_ionisation_energy_eV": 6.39, "bare_electron_affinity_eV": 3.25}, "film": {"formula": "CuSe2", "space_group": "Pnnm", "lattice_lengths_A": [5.006, 6.195, 3.737], "face": "(001)", "cells_in_the_ending": 1, "outer_planes_before_relaxing": "CuSe₂, CuSe₂ at 1.9 Å", "on_the_relaxed_bare_face": "each element's outermost atom lies at a depth of 0.0 Å for Se and 0.5 Å for Cu", "note": "The lattice lengths are the unstrained crystal's, and the bare levels the strained film's.", "bare_work_function_eV": 5.25}, "fit": "2 cells of CuSe₂(001) on 2 of SiC(10-10), with [010] along [1-210], in 61.9 Å² and 154 atoms; the film is strained by +0.5% and −0.8% in the plane and +0.4% along its normal", "values": {"electron_barrier_eV": 1.94, "hole_barrier_eV": 1.2, "work_of_separation_J_per_m2": 2.26, "shortest_distance_across_A": 2.0, "interface_dipole_eV": 0.07}, "standard_errors": {}, "definitions": {"electron_barrier_eV": "The substrate's conduction edge less the Fermi level.", "hole_barrier_eV": "The Fermi level less the substrate's valence edge.", "work_of_separation_J_per_m2": "The energy to part the interface into two relaxed slabs, with the film still strained.", "shortest_distance_across_A": "The shortest distance between an atom of the substrate and one of the film.", "interface_dipole_eV": "How far joining raises the film's levels against the substrate's, from where a common vacuum level puts them."}, "search": ["the learned potential PET-MAD, with D3's dispersion, relaxed 32 placings, and has a work of separation of 2.35 J/m² for this one", "SiC ends, before relaxing and in one cell of its face, in SiC, Si₂C₂ at 0.9 Å, SiC at 1.8 Å, SiC at 2.7 Å", "CuSe₂ ends, before relaxing and in one cell of its face, in CuSe₂, CuSe₂ at 1.9 Å"], "other_endings": [], "bonding": "shortest distance across 2.00 Å (Se–C, the film's atom first); contacts within 1.17 times their covalent radii and 0.7 Å of both atoms' shortest: Se–C 3.2 per nm² at 2.00–2.01 Å, Cu–C 1.6 per nm² at 2.03 Å, Se–Si 4.8 per nm² at 2.29–2.45 Å, Cu–Si 1.6 per nm² at 2.52 Å", "structure": {"cell_A": [[6.148, 0.0, 0.0], [0.0, 10.063, 0.0], [0.0, 0.0, 44.8]], "symbols": "Si C Si Si C C Si C Si C Si Si C C Si C Si C Si Si C C Si C Si C Si Si C C Si C Si C Si Si C C Si C Si C Si Si C C Si C Si C Si Si C C Si C Si C Si Si C C Si C Si C Si Si C C Si C Si C Si Si C C Si C Si C Si Si C C Si C Si C Si Si C C Si C Si C Si Si C C Si C Si C Si Si C C Si C Cu Se Se Cu Se Se Cu Se Se Cu Se Se Cu Se Se Cu Se Se Cu Se Se Cu Se Se Cu Se Se Cu Se Se Cu Se Se Cu Se Se Cu Se Se Cu Se Se", "substrate_atoms": 112, "positions_from_the_learned_potential_A": [[1.54, 2.4, 7.13], [1.54, 0.69, 7.06], [3.07, 9.98, 7.67], [3.07, 5.07, 7.98], [3.07, 8.19, 7.91], [3.07, 3.26, 7.68], [1.54, 7.62, 8.65], [1.54, 5.69, 8.72], [0.0, 2.47, 9.63], [6.15, 0.63, 9.59], [1.54, 0.0, 10.46], [1.54, 5.05, 10.52], [1.54, 8.18, 10.5], [1.54, 3.17, 10.45], [3.07, 7.58, 11.36], [3.07, 5.66, 11.37], [1.54, 2.52, 12.26], [1.54, 0.62, 12.26], [3.07, 0.0, 13.14], [3.07, 5.03, 13.14], [3.07, 8.18, 13.14], [3.07, 3.15, 13.14], [1.54, 7.55, 14.03], [1.54, 5.66, 14.03], [0.0, 2.52, 14.92], [0.0, 0.62, 14.92], [1.54, 0.0, 15.81], [1.54, 5.03, 15.81], [1.54, 8.18, 15.81], [1.54, 3.15, 15.81], [3.07, 7.55, 16.69], [3.07, 5.66, 16.69], [1.54, 2.52, 17.58], [1.54, 0.62, 17.58], [3.07, 0.0, 18.47], [3.07, 5.03, 18.47], [3.07, 8.18, 18.47], [3.07, 3.15, 18.47], [1.54, 7.55, 19.36], [1.54, 5.66, 19.36], [6.15, 2.53, 20.24], [0.0, 0.63, 20.23], [1.53, 0.01, 21.11], [1.53, 5.04, 21.15], [1.54, 8.18, 21.14], [1.54, 3.15, 21.11], [3.09, 7.54, 22.02], [3.07, 5.64, 22.09], [1.48, 2.55, 22.92], [1.52, 0.64, 22.87], [6.14, 10.06, 23.72], [6.11, 5.01, 23.85], [0.01, 8.19, 23.81], [6.14, 3.2, 23.69], [1.56, 7.58, 24.65], [1.52, 5.69, 24.71], [4.61, 2.4, 7.13], [4.61, 0.69, 7.06], [6.15, 9.98, 7.67], [6.15, 5.07, 7.98], [6.15, 8.19, 7.91], [6.15, 3.26, 7.68], [4.61, 7.62, 8.65], [4.61, 5.69, 8.72], [3.07, 2.47, 9.63], [3.07, 0.63, 9.59], [4.61, 0.0, 10.46], [4.61, 5.05, 10.52], [4.61, 8.18, 10.5], [4.61, 3.17, 10.45], [6.15, 7.58, 11.36], [6.15, 5.66, 11.37], [4.61, 2.52, 12.26], [4.61, 0.62, 12.26], [6.15, 0.0, 13.14], [6.15, 5.03, 13.14], [6.15, 8.18, 13.14], [6.15, 3.15, 13.14], [4.61, 7.55, 14.03], [4.61, 5.66, 14.03], [3.07, 2.52, 14.92], [3.07, 0.62, 14.92], [4.61, 0.0, 15.81], [4.61, 5.03, 15.81], [4.61, 8.18, 15.81], [4.61, 3.15, 15.81], [6.15, 7.55, 16.69], [6.15, 5.66, 16.69], [4.61, 2.52, 17.58], [4.61, 0.62, 17.58], [6.15, 0.0, 18.47], [6.15, 5.03, 18.47], [6.15, 8.18, 18.47], [6.15, 3.15, 18.47], [4.61, 7.55, 19.36], [4.61, 5.66, 19.36], [3.07, 2.53, 20.24], [3.07, 0.63, 20.23], [4.61, 0.0, 21.1], [4.61, 5.04, 21.15], [4.61, 8.18, 21.13], [4.6, 3.15, 21.1], [0.0, 7.53, 22.01], [6.15, 5.67, 22.03], [4.66, 2.55, 22.9], [4.63, 0.64, 22.85], [3.08, 0.1, 23.72], [3.1, 5.01, 23.93], [3.09, 8.25, 23.79], [3.07, 3.11, 23.76], [4.61, 7.53, 24.67], [4.61, 5.69, 24.76], [4.47, 4.33, 37.25], [2.2, 8.5, 37.73], [0.59, 5.18, 37.74], [1.4, 6.84, 35.96], [3.7, 5.96, 35.74], [5.25, 7.72, 35.74], [4.48, 4.33, 33.94], [2.11, 8.43, 33.96], [0.7, 5.25, 33.96], [1.41, 6.84, 32.08], [3.76, 5.92, 32.08], [5.19, 7.77, 32.08], [4.54, 4.32, 30.19], [2.13, 8.39, 30.21], [0.7, 5.29, 30.21], [1.48, 6.74, 28.24], [3.81, 5.85, 28.34], [5.21, 7.72, 28.36], [4.98, 4.71, 26.49], [1.88, 8.64, 26.68], [1.26, 4.91, 26.54], [4.47, 9.36, 37.25], [2.2, 3.47, 37.73], [0.59, 0.15, 37.74], [1.4, 1.81, 35.96], [3.7, 0.93, 35.74], [5.25, 2.69, 35.74], [4.48, 9.36, 33.94], [2.11, 3.4, 33.96], [0.7, 0.22, 33.96], [1.41, 1.81, 32.08], [3.76, 0.88, 32.08], [5.19, 2.74, 32.08], [4.42, 9.37, 30.17], [2.16, 3.46, 30.28], [0.63, 0.15, 30.23], [1.34, 1.85, 28.7], [3.65, 0.98, 28.39], [5.24, 2.82, 28.24], [4.28, 9.08, 26.58], [3.11, 1.9, 25.35], [5.97, 0.59, 25.92]], "relaxed_positions_A": [[1.54, 2.4, 7.13], [1.54, 0.69, 7.06], [3.07, 9.98, 7.67], [3.07, 5.07, 7.98], [3.07, 8.19, 7.91], [3.07, 3.26, 7.68], [1.54, 7.62, 8.65], [1.54, 5.69, 8.72], [0.0, 2.47, 9.63], [6.15, 0.63, 9.59], [1.54, 0.0, 10.46], [1.54, 5.05, 10.52], [1.54, 8.18, 10.5], [1.54, 3.17, 10.45], [3.07, 7.58, 11.36], [3.07, 5.66, 11.37], [1.54, 2.52, 12.26], [1.54, 0.62, 12.26], [3.07, 0.0, 13.14], [3.07, 5.03, 13.14], [3.07, 8.18, 13.14], [3.07, 3.15, 13.14], [1.54, 7.55, 14.03], [1.54, 5.66, 14.03], [0.0, 2.52, 14.92], [0.0, 0.62, 14.92], [1.54, 0.0, 15.81], [1.54, 5.03, 15.81], [1.54, 8.18, 15.81], [1.54, 3.15, 15.81], [3.07, 7.55, 16.69], [3.07, 5.66, 16.69], [1.54, 2.52, 17.58], [1.54, 0.62, 17.58], [3.07, 0.0, 18.47], [3.07, 5.03, 18.47], [3.07, 8.18, 18.47], [3.07, 3.15, 18.47], [1.54, 7.55, 19.36], [1.54, 5.66, 19.36], [6.15, 2.53, 20.24], [-0.0, 0.63, 20.23], [1.53, 0.01, 21.11], [1.54, 5.04, 21.15], [1.54, 8.18, 21.13], [1.54, 3.15, 21.12], [3.08, 7.55, 22.02], [3.07, 5.64, 22.09], [1.5, 2.54, 22.91], [1.51, 0.65, 22.87], [6.14, 10.06, 23.73], [6.12, 5.03, 23.85], [0.01, 8.19, 23.81], [6.15, 3.2, 23.71], [1.56, 7.58, 24.67], [1.52, 5.69, 24.73], [4.61, 2.4, 7.13], [4.61, 0.69, 7.06], [6.15, 9.98, 7.67], [6.15, 5.07, 7.98], [6.15, 8.19, 7.91], [6.15, 3.26, 7.68], [4.61, 7.62, 8.65], [4.61, 5.69, 8.72], [3.07, 2.47, 9.63], [3.07, 0.63, 9.59], [4.61, 0.0, 10.46], [4.61, 5.05, 10.52], [4.61, 8.18, 10.5], [4.61, 3.17, 10.45], [6.15, 7.58, 11.36], [6.15, 5.66, 11.37], [4.61, 2.52, 12.26], [4.61, 0.62, 12.26], [6.15, 0.0, 13.14], [6.15, 5.03, 13.14], [6.15, 8.18, 13.14], [6.15, 3.15, 13.14], [4.61, 7.55, 14.03], [4.61, 5.66, 14.03], [3.07, 2.52, 14.92], [3.07, 0.62, 14.92], [4.61, 0.0, 15.81], [4.61, 5.03, 15.81], [4.61, 8.18, 15.81], [4.61, 3.15, 15.81], [6.15, 7.55, 16.69], [6.15, 5.66, 16.69], [4.61, 2.52, 17.58], [4.61, 0.62, 17.58], [6.15, 0.0, 18.47], [6.15, 5.03, 18.47], [6.15, 8.18, 18.47], [6.15, 3.15, 18.47], [4.61, 7.55, 19.36], [4.61, 5.66, 19.36], [3.07, 2.53, 20.24], [3.07, 0.63, 20.23], [4.61, 0.0, 21.1], [4.61, 5.04, 21.16], [4.61, 8.18, 21.13], [4.6, 3.16, 21.12], [0.0, 7.53, 22.02], [6.15, 5.67, 22.03], [4.66, 2.54, 22.91], [4.62, 0.64, 22.86], [3.07, 0.1, 23.72], [3.09, 5.01, 23.94], [3.08, 8.26, 23.8], [3.08, 3.1, 23.78], [4.61, 7.56, 24.67], [4.61, 5.72, 24.73], [4.48, 4.29, 37.31], [2.22, 8.47, 37.8], [0.61, 5.14, 37.8], [1.41, 6.8, 36.02], [3.71, 5.92, 35.8], [5.26, 7.69, 35.8], [4.49, 4.29, 34.01], [2.13, 8.39, 34.03], [0.71, 5.22, 34.02], [1.42, 6.81, 32.15], [3.78, 5.88, 32.15], [5.21, 7.73, 32.15], [4.57, 4.26, 30.26], [2.13, 8.34, 30.29], [0.73, 5.27, 30.27], [1.48, 6.71, 28.26], [3.82, 5.82, 28.43], [5.23, 7.69, 28.47], [4.98, 4.89, 26.55], [1.92, 8.57, 26.74], [1.24, 4.9, 26.56], [4.48, 9.32, 37.31], [2.22, 3.43, 37.8], [0.61, 0.11, 37.8], [1.41, 1.77, 36.02], [3.71, 0.89, 35.8], [5.26, 2.66, 35.8], [4.49, 9.33, 34.01], [2.13, 3.36, 34.03], [0.71, 0.19, 34.02], [1.42, 1.77, 32.15], [3.78, 0.85, 32.15], [5.21, 2.7, 32.15], [4.43, 9.31, 30.26], [2.15, 3.41, 30.34], [0.67, 0.12, 30.31], [1.35, 1.8, 28.72], [3.7, 0.91, 28.48], [5.24, 2.75, 28.36], [4.31, 9.08, 26.66], [3.05, 1.9, 25.38], [5.93, 0.64, 25.91]], "largest_force_eV_per_A": 0.035}, "notes_on_the_results": {"warnings": ["Alone, the slab of SiC has states deep in its gap, as a face that isn't fully reconstructed does. Its bare levels, the dipole and the work may therefore be far from a real surface's, and so may the line-up where the crystals hardly bond.", "The joined cell has rearranged, moving an atom of Se in CuSe₂ by 2.1 Å, and another search could end elsewhere.", "The crystals have begun to react or mix, and the values include that. These atoms have lost at least half of their shortest bonds to their own crystal, and are bonded to the other: 1 Se of CuSe₂ (from Cu to C) and 1 Se of CuSe₂ (from Cu to Si)."]}, "run_times": ["structure search with the learned potential PET-MAD and D3 (154 atoms): 566 s on 16 vCPUs (AMD EPYC).", "r²SCAN+rVV10 potentials and edges of a bulk crystal in our DFT code (8 atoms): 9 s on 16 vCPUs (AMD EPYC).", "HSE06 band edges of a bulk crystal in our DFT code (8 atoms): 6 s on 16 vCPUs (AMD EPYC).", "r²SCAN+rVV10 relaxation of a slab in our DFT code, 3 runs (42 to 154 atoms): 67 to 631 s each on 16 vCPUs (AMD EPYC, Intel Xeon).", "r²SCAN+rVV10 single point of a slab in our DFT code, 3 runs (42 to 154 atoms): 56 to 539 s each on 16 vCPUs (AMD EPYC, Intel Xeon)."]}